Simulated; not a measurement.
{"material": "amorphous Si₄₉Al₃₉Sr₁₂ oxynitride with 9% N", "family": "silicate, aluminate and oxynitride glasses", "design": {"Al": 39, "Mg": 0, "Sr": 12, "La": 0, "Y": 0, "Sc": 0, "Ta": 0, "Ti": 0, "nitrogen": 9}, "nominal_atomic_percent": {"Si": 18.76, "Al": 14.93, "Sr": 4.59, "O": 56.17, "N": 5.55}, "method": "One small cell of this glass, which a learned potential quenched from the melt. r²SCAN in the DFT code relaxed the atoms without spin, in a cell whose volume the potential had set, and HSE06 was run on the result. A gap lies between a cell's highest filled and lowest empty levels at Γ, so tail and defect states count. The formation energy is from the elements' crystals and O₂ and N₂ molecules, with no correction. The quench is many orders of magnitude faster than any real melt's, and the glass has no hydrogen or pores, so a deposited film may be denser or lighter. This composition may crystallise, unmix or lose nitrogen when it is really melted.", "check_against_measurements": "None of these values has been checked against measurements.", "atoms_in_the_cell": {"Al": 12, "N": 4, "O": 46, "Si": 15, "Sr": 4}, "shows_crystalline_order": false, "formation_energy_ev_per_atom": -2.901, "r2scan_gap_ev": 3.976, "hse06_gap_ev": 4.908, "relaxation": {"converged": true, "steps": 9, "energy_change_ev": -0.106, "largest_force_left_ev_per_angstrom": 0.049}, "structure_from_the_learned_potential": {"cubic_cell_side_angstrom": 10.338, "positions_angstrom": {"Al": [[1.647, 1.363, 4.136], [1.632, 9.146, 1.866], [5.434, 0.475, 0.839], [9.598, 3.116, 5.395], [5.75, 5.07, 1.275], [4.485, 1.294, 3.741], [3.402, 2.834, 1.589], [8.284, 4.931, 7.998], [4.612, 5.951, 5.661], [9.528, 10.196, 6.457], [1.893, 4.52, 4.445], [6.773, 7.022, 3.935]], "N": [[5.615, 8.453, 3.53], [9.502, 4.48, 6.654], [5.862, 5.476, 4.327], [0.485, 9.875, 7.864]], "O": [[0.908, 6.188, 8.129], [1.581, 9.191, 0.074], [5.226, 8.312, 8.528], [8.273, 9.203, 7.22], [4.646, 5.56, 7.371], [3.136, 9.418, 7.402], [1.746, 5.203, 2.873], [0.328, 8.189, 2.621], [8.241, 7.42, 3.059], [9.432, 9.412, 4.689], [1.332, 0.2, 2.894], [0.963, 2.993, 4.66], [9.822, 7.879, 9.641], [8.641, 3.268, 3.849], [5.401, 2.611, 4.496], [7.122, 7.477, 5.56], [5.58, 1.033, 2.454], [7.796, 6.661, 7.916], [9.179, 5.236, 9.507], [4.916, 9.161, 0.852], [2.057, 3.582, 0.857], [2.472, 1.419, 8.321], [9.936, 4.268, 1.724], [9.617, 0.132, 10.244], [9.146, 1.497, 5.946], [5.513, 9.649, 6.192], [3.628, 4.537, 4.826], [1.117, 5.995, 0.374], [8.543, 2.047, 1.579], [4.112, 1.721, 0.278], [8.569, 9.9, 2.263], [4.985, 0.626, 8.476], [1.402, 5.751, 5.581], [5.35, 6.765, 1.529], [7.292, 4.412, 1.735], [4.313, 3.208, 8.402], [4.646, 3.993, 2.266], [7.064, 0.324, 0.201], [3.819, 10.196, 4.458], [1.619, 0.575, 5.77], [3.949, 7.591, 5.442], [6.818, 4.027, 8.066], [9.741, 7.205, 6.243], [5.23, 5.103, 9.92], [3.066, 8.189, 2.351], [3.036, 2.139, 3.194]], "Si": [[1.111, 4.745, 1.481], [0.021, 6.306, 9.53], [8.473, 0.562, 0.95], [5.012, 4.106, 3.953], [4.767, 8.925, 4.9], [3.924, 1.768, 8.935], [4.691, 8.159, 2.129], [5.325, 4.483, 8.401], [4.781, 9.549, 7.652], [0.239, 9.38, 9.482], [0.191, 5.808, 6.648], [8.193, 7.667, 6.707], [1.93, 0.216, 7.341], [9.237, 8.683, 3.202], [8.577, 3.577, 2.234]], "Sr": [[1.601, 8.251, 4.831], [7.533, 1.004, 4.135], [7.117, 8.026, 9.905], [3.363, 7.047, 9.321]]}}, "structure_relaxed_by_dft": {"cubic_cell_side_angstrom": 10.338, "positions_angstrom": {"Al": [[1.59, 1.42, 4.118], [1.597, 9.206, 1.87], [5.422, 0.463, 0.847], [9.573, 3.144, 5.418], [5.749, 5.049, 1.281], [4.441, 1.265, 3.763], [3.418, 2.829, 1.597], [8.312, 4.914, 8.021], [4.659, 5.924, 5.681], [9.463, 10.205, 6.47], [1.906, 4.536, 4.448], [6.807, 6.992, 3.959]], "N": [[5.623, 8.402, 3.501], [9.519, 4.497, 6.669], [5.887, 5.44, 4.335], [0.461, 9.917, 7.842]], "O": [[0.925, 6.196, 8.131], [1.579, 9.271, 0.077], [5.168, 8.264, 8.469], [8.248, 9.17, 7.266], [4.721, 5.515, 7.389], [3.1, 9.454, 7.319], [1.79, 5.235, 2.877], [0.315, 8.234, 2.631], [8.268, 7.407, 3.103], [9.384, 9.43, 4.701], [1.283, 0.257, 2.89], [0.92, 3.04, 4.642], [9.864, 7.89, 9.609], [8.612, 3.3, 3.863], [5.386, 2.573, 4.518], [7.102, 7.488, 5.582], [5.522, 1.016, 2.46], [7.802, 6.635, 7.906], [9.203, 5.242, 9.526], [4.957, 9.131, 0.816], [2.116, 3.636, 0.841], [2.464, 1.427, 8.315], [9.985, 4.238, 1.757], [9.566, 0.09, 10.247], [9.109, 1.514, 5.945], [5.508, 9.635, 6.174], [3.636, 4.511, 4.855], [1.118, 6.019, 0.392], [8.552, 2.06, 1.607], [4.109, 1.71, 0.267], [8.519, 9.901, 2.269], [4.95, 0.547, 8.5], [1.417, 5.781, 5.575], [5.178, 6.708, 1.471], [7.319, 4.438, 1.727], [4.372, 3.142, 8.345], [4.676, 3.956, 2.287], [7.05, 0.39, 0.211], [3.807, 10.127, 4.433], [1.613, 0.648, 5.747], [3.974, 7.556, 5.452], [6.874, 3.97, 8.096], [9.753, 7.222, 6.246], [5.229, 4.993, 9.929], [3.052, 8.263, 2.324], [3.018, 2.149, 3.206]], "Si": [[1.145, 4.766, 1.489], [0.04, 6.308, 9.524], [8.46, 0.582, 0.976], [5.017, 4.075, 3.978], [4.784, 8.883, 4.881], [3.928, 1.739, 8.918], [4.677, 8.149, 2.106], [5.378, 4.419, 8.4], [4.729, 9.511, 7.611], [0.252, 9.403, 9.472], [0.211, 5.82, 6.647], [8.198, 7.642, 6.702], [1.906, 0.258, 7.304], [9.216, 8.699, 3.213], [8.594, 3.596, 2.249]], "Sr": [[1.613, 8.25, 4.822], [7.504, 1.043, 4.139], [7.212, 8.251, 9.693], [3.495, 6.947, 9.543]]}}, "run_times": ["a learned potential's quench at 7 K/ps in LAMMPS, 4 melts to a run, 4 runs (399 to 402 atoms): 2,707 to 3,146 s each on 4 vCPUs (Intel Xeon).", "a learned potential's quench of 6 small cells in LAMMPS (81 atoms): 184 s on 4 vCPUs (Intel Xeon).", "r²SCAN relaxation, 6 runs (78 to 81 atoms): 23 to 72 s each on 16 vCPUs (AMD EPYC, Intel Xeon).", "r²SCAN single point, 6 runs (78 to 81 atoms): 7 to 15 s each on 16 vCPUs (AMD EPYC, Intel Xeon).", "HSE06 single point, 6 runs (78 to 81 atoms): 20 to 43 s each on 16 vCPUs (AMD EPYC, Intel Xeon)."]}